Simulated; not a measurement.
{"property": "nucleation of a metal on a surface: a small cluster, flat against heaped", "metal": "Ta", "atoms": 4, "substrate": "Al(111)", "series": ["Ta clusters on Al(111), by the number of atoms", "Clusters of 4 atoms on Al(111), by the metal", "Clusters of 4 Ta atoms, by the substrate"], "slab": "The slab was cut from the bulk crystal, and its lowest 32 atoms are held. Its cell has 64 atoms.", "method": "Plane-wave PAW DFT in our DFT code, with a dipole correction, a 3×3 k-mesh and 0.15 eV of Gaussian smearing, from which the energies are extrapolated to none. r²SCAN+rVV10 (cutoff 450 eV) chose the structures. RPBE (420 eV) and PBEsol (420 eV) relaxed those again wherever they give a value, with no wider search. Each of these has its own lattice constant. r²SCAN+rVV10 in VASP (600 eV) gives single points on r²SCAN+rVV10's structures, for which two starts of the spins were tried. In our DFT code each final energy had a search for lower electronic states with collinear spins, which doesn't try every magnetic order. There is no spin–orbit, zero-point or thermal term, and no vibrations were calculated. The free atom is in each method's lowest state, which needn't be the real atom's.", "search": "The learned potentials PET-MAD-S v1.6.0 and PET-OMat-S v1.0.0 (with D3) relaxed 200 random, grown and altered starts, and any that split or came within 4.3 Å of its periodic image was dropped. r²SCAN+rVV10 at 450 eV on a 2×2 k-mesh shifted off Γ began to relax 15 of their low structures, and went on with 5, of which 4 had the full settings. A potential also chose some of the relaxations' steps, but every structure here ends on DFT's own forces (at most 0.06 eV/Å, or 0.08 in the other relaxed methods).", "definitions": "A cluster is heaped if an atom sits on top of others, or stands over 1.2 Å above one and clearly further from the slab, so an upright one counts. Any other is called flat, and can be tilted, puckered or even three-dimensional. Either may be a saddle. One under which a bond of the slab has parted counts apart, as reacted. Reactions, alloying and defects weren't searched for. But for their difference, the energies are of the lower of flat and heaped, and a positive binding is a gain.", "known_errors": "This method missed our own marks against measurements. In r²SCAN+rVV10, dimers' binding on metals had a median error of 47% (0.09 eV; always guessing the measured median gives 34%), too strong in 6 of 14, with the right sign in 10 of 11 changes over 0.1 eV. Lone atoms' binding, nearly all on metals, had a median error of 26% (0.53 eV; always guessing the measured median gives 15%), too strong in 21 of 26, with the right sign in 48 of 62 changes over 0.1 eV. Whether the flat cluster of six is the lower gave the observed wetting in 50 of 59 pairs, and wrongly said 'wets' in 9 and 'does not wet' in 0, while guessing that metals alone are wetted gets 50. No nitride, silica or passivated face was among these. A search of twice the effort from another seed, on 25 random pairs of this sort, ended over 0.1 eV lower for 8 of 129 structures and as much higher for 1 (by at most 1.2 eV, or 11% of that one's binding against free atoms). It found 6 forms that the first hadn't, and missed 3. With a denser mesh (and a metal one layer thicker) or a wider sheet, the binding per atom of 12 clusters of four against free atoms moved by at most 0.09 eV (2%). Heaped less flat moved by at most 0.11 eV (10% of its mean size), but for one case whose new search missed the lowest heap, by 2.0 eV.", "doubts": ["Some of these results are doubtful; see the notes after them."], "energies_eV": {"heaped less flat, for the whole cluster (positive if flat is lower)": {"r²SCAN+rVV10": 0.9, "RPBE": 0.74, "PBEsol": 0.95, "r²SCAN+rVV10 in VASP": 0.91}, "binding per atom, against lone adatoms": {"r²SCAN+rVV10": 1.88, "RPBE": 1.68, "PBEsol": 1.85}, "binding of the last atom, against a lone adatom": {"r²SCAN+rVV10": 2.07, "RPBE": 1.81, "PBEsol": 2.03}, "energy per atom over the bulk metal": {"r²SCAN+rVV10": 2.12, "RPBE": 1.78, "PBEsol": 1.99}, "binding per atom, against free atoms": {"r²SCAN+rVV10": 6.18, "RPBE": 5.69, "PBEsol": 6.94, "r²SCAN+rVV10 in VASP": 6.14}}, "agreement_on_the_sign": {"heaped less flat, for the whole cluster (positive if flat is lower)": "all 3 methods agree", "binding per atom, against lone adatoms": "all 3 methods agree"}, "reacted_over_the_lowest_intact_in_r²SCAN+rVV10_eV": -0.37, "structures_in_r²SCAN+rVV10": {"surface_cell_ang": [[11.28, 0.0], [5.64, 9.77]], "flat": {"shape": "planar", "raised_atoms": 0, "distances_between_neighbours_ang": [2.54, 2.58, 2.59, 2.62, 2.8], "each_atom's_nearest_in_the_slab_ang": ["Al 2.67, Al 2.80, Al 2.84", "Al 2.65, Al 2.74", "Al 2.56, Al 2.71, Al 2.71", "Al 2.61, Al 2.67, Al 2.81, Al 2.85"], "heights_over_the_clean_slab's_highest_atom_but_H_ang": [2.07, 2.15, 1.87, 1.95], "largest_move_of_a_slab_atom_but_H_ang": 0.51, "atoms'_Hirshfeld_moments_muB": [0.0, 0.0, 0.0, 0.0], "moment_of_the_cell_muB": 0.0, "work_function_eV": 3.76, "binding_within_the_cluster_lifted_off_and_frozen_eV": 13.75, "binding_of_that_frozen_cluster_to_the_slab_eV": 10.98, "distance_to_its_periodic_image_ang": 7.2, "atoms_from_its_middle_ang": ["Ta -0.33 -1.36 0.06", "Ta 0.35 1.36 0.14", "Ta -2.10 0.57 -0.14", "Ta 2.08 -0.56 -0.06"], "nearest_slab_atoms_ang": ["Al -2.03 -0.97 -2.18", "Al 0.69 -0.53 -2.27", "Al -0.85 1.85 -2.17", "Al 3.73 -0.66 -2.16", "Al -3.55 1.88 -2.02", "Al 2.26 1.70 -1.79", "Al -0.73 -3.30 -1.93", "Al 2.04 -2.95 -1.54", "Al 0.72 4.06 -1.73", "Al -4.73 -0.63 -1.81"]}, "heaped": {"shape": "three-dimensional", "raised_atoms": 1, "distances_between_neighbours_ang": [2.6, 2.6, 2.6, 2.64, 2.65, 2.65], "each_atom's_nearest_in_the_slab_ang": ["Al 2.68, Al 2.74, Al 2.90, Al 2.90", "Al 4.37", "Al 2.68, Al 2.74, Al 2.90, Al 2.90", "Al 2.68, Al 2.74, Al 2.90, Al 2.90"], "heights_over_the_clean_slab's_highest_atom_but_H_ang": [2.02, 4.12, 2.03, 2.02], "largest_move_of_a_slab_atom_but_H_ang": 0.41, "atoms'_Hirshfeld_moments_muB": [0.0, 0.7, 0.0, 0.0], "moment_of_the_cell_muB": 1.1, "work_function_eV": 3.42, "binding_within_the_cluster_lifted_off_and_frozen_eV": 15.67, "binding_of_that_frozen_cluster_to_the_slab_eV": 8.17, "distance_to_its_periodic_image_ang": 9.1, "atoms_from_its_middle_ang": ["Ta -0.76 -1.33 -0.53", "Ta 0.00 -0.01 1.57", "Ta -0.77 1.32 -0.52", "Ta 1.53 0.01 -0.53"], "nearest_slab_atoms_ang": ["Al 2.95 0.01 -2.79", "Al -1.49 -2.55 -2.79", "Al -1.49 2.57 -2.78", "Al -0.01 0.01 -2.80", "Al 1.37 2.41 -2.15", "Al 1.39 -2.38 -2.16", "Al -2.78 0.00 -2.14"]}, "reacted": {"shape": "planar", "distances_between_neighbours_ang": [2.75, 2.79, 2.8, 2.85], "each_atom's_nearest_in_the_slab_ang": ["Al 2.63, Al 2.65, Al 2.69, Al 2.69, Al 2.70, Al 2.83", "Al 2.67, Al 2.69, Al 2.69, Al 2.72, Al 2.76", "Al 2.64, Al 2.71, Al 2.77, Al 2.80, Al 2.84, Al 2.93", "Al 2.58, Al 2.72, Al 2.74, Al 2.90"], "heights_over_the_clean_slab's_highest_atom_but_H_ang": [2.09, 1.98, 1.32, 1.73], "slab_bonds_parted": {"Al–Al": 22}, "largest_move_of_a_slab_atom_but_H_ang": 2.49, "atoms'_Hirshfeld_moments_muB": [-0.1, -0.1, -0.1, 0.5], "moment_of_the_cell_muB": 0.2, "work_function_eV": 4.21, "distance_to_its_periodic_image_ang": 5.9, "atoms_from_its_middle_ang": ["Ta 3.00 -0.94 0.31", "Ta 0.22 -0.66 0.20", "Ta -2.47 -0.32 -0.46", "Ta -0.74 1.91 -0.05"], "nearest_slab_atoms_ang": ["Al -0.48 0.42 -2.14", "Al 4.06 0.12 -1.85", "Al -4.63 0.20 -1.90", "Al 4.02 -2.90 -1.15", "Al 1.85 1.28 -0.70", "Al -0.97 -2.43 -1.43", "Al 1.66 -1.38 -1.98", "Al 1.43 -3.13 0.07", "Al -2.89 2.15 -1.70", "Al 5.81 -1.17 0.16", "Al -3.71 -2.70 -1.38", "Al -1.34 4.29 -1.61", "Al -2.64 -0.86 -3.33", "Al 1.24 3.63 -1.71"]}}, "lone_adatom": {"binding_against_the_free_atom_eV": {"r²SCAN+rVV10": 4.3, "RPBE": 4.02, "PBEsol": 5.09}, "in_r²SCAN+rVV10": {"each_atom's_nearest_in_the_slab_ang": ["Al 2.52, Al 2.52, Al 2.69, Al 2.83"], "heights_over_the_clean_slab's_highest_atom_but_H_ang": [1.78], "largest_move_of_a_slab_atom_but_H_ang": 0.39, "atoms'_Hirshfeld_moments_muB": [0.9], "moment_of_the_cell_muB": 1.0, "work_function_eV": 3.74}}, "free_atom's_unpaired_electrons": {"r²SCAN+rVV10": 3.0, "RPBE": 3.0, "PBEsol": 3.0, "r²SCAN+rVV10 in VASP": 3.0}, "bulk_metal_cohesive_energy_eV": {"r²SCAN+rVV10": 8.31, "RPBE": 7.48, "PBEsol": 8.93}, "clean_slab_in_r²SCAN+rVV10": {"work_function_eV": 4.14}, "other_runs": "Those of the lone adatom, the clean slab and the other references are in this pair's record of two atoms, and each smaller cluster's in its own.", "notes_on_the_results": {"doubts": ["With 4 Ta a reacted structure lies lower in r²SCAN+rVV10, so the intact ones that the energies use are only metastable."]}, "run_times": ["search for a cluster's structures on the learned potential PET-MAD-S v1.6.0 (68 atoms): 381 s on 8 vCPUs (Intel Xeon).", "search for a cluster's structures on the learned potential PET-OMat-S v1.0.0 (68 atoms): 261 s on 8 vCPUs (Intel Xeon).", "r²SCAN+rVV10 points of a first look at a cluster (first steps chosen on PET-MAD-S v1.6.0, corrected to them), in our DFT code, 8 runs (68 atoms): 64 to 165 s each on 8 vCPUs (AMD EPYC 9755, Intel Xeon).", "r²SCAN+rVV10 points of a first look at a cluster (first steps chosen on PET-OMat-S v1.0.0, corrected to them), in our DFT code, 7 runs (68 atoms): 54 to 75 s each on 8 vCPUs (AMD EPYC 9755, Intel Xeon).", "r²SCAN+rVV10 points that relax a cluster (first steps chosen on PET-OMat-S v1.0.0, corrected to them), in our DFT code, 2 runs (68 atoms): 105 to 192 s each on 8 vCPUs (AMD EPYC 9755).", "r²SCAN+rVV10 points that relax a cluster, with the search for lower states (first steps chosen on PET-OMat-S v1.0.0, corrected to them), in our DFT code, 3 runs (68 atoms): 964 to 1,708 s each on 16 vCPUs (AMD EPYC 9755, Intel Xeon).", "r²SCAN+rVV10 points that relax a cluster, with the search for lower states (first steps chosen on PET-MAD-S v1.6.0, corrected to them), in our DFT code (68 atoms): 574 s on 16 vCPUs (AMD EPYC 9755).", "RPBE points that relax a cluster, with the search for lower states (first steps chosen on PET-OMat-S v1.0.0, corrected to them), in our DFT code, 2 runs (68 atoms): 128 to 296 s each on 16 vCPUs (Intel Xeon).", "PBEsol points that relax a cluster, with the search for lower states (first steps chosen on PET-OMat-S v1.0.0, corrected to them), in our DFT code, 2 runs (68 atoms): 220 to 358 s each on 16 vCPUs (Intel Xeon).", "r²SCAN+rVV10 single points of a cluster lifted off its slab, with the search for lower states, in our DFT code, 2 runs (4 atoms): 111 to 178 s each on 8 vCPUs (AMD EPYC 9755, Intel Xeon)."]}